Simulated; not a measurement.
{"material": "Pm-3m TbHg(110) on Fm-3m CaF₂(110)", "family": "metals on semiconductors and insulators", "design": {"substrate": "CaF2", "film": "TbHg", "fit": 1}, "method": "One abrupt interface between two stoichiometric slabs in vacuum, at 0 K, with the film strained to the substrate. Indices are on the axes of each space group's standard setting. Each crystal was relaxed beforehand in r²SCAN+rVV10 in VASP. The learned potential PET-MAD ranked its faces and endings, and with D3 chose the arrangement, and but for magnetic metals and some other magnets set the film's thinning and inner displacements and each slab's far face, which DFT holds as they are. r²SCAN+rVV10 in our DFT code (PAW, 480 eV, dipole correction) relaxed up to 6 Å on each side of the interface, and the same atoms of each slab alone, for up to three pairs of endings. The values are those of the pair with the highest work of separation less the cost of its two cuts, which is the potential's less what the bare slabs gain in DFT. Band edges are those of the unstrained bulk crystals in HSE06, plus any spin–orbit shift from r²SCAN in VASP, lined up by the atoms' potentials in each slab's middle, and followed to the interface along any field there.", "check_against_measurements": {"summary": "The barriers were compared with published measurements on 249 pairs, whatever face was measured and with a pair's two barriers related by its measured gap, and were 0.45 eV off for electrons and 0.53 for holes (root mean square), with the largest misses on wide gaps. Their differences between two substrates under one metal beat predicting none, though for electrons only narrowly without the gaps of over 5 eV, but those between two metals on one substrate didn't: they were 0.44 eV off against 0.38, though 70% of those measured at 0.2 eV or more had the right sign. The works were compared with those of 62 pairs, mostly from liquid drops on ceramics or glass and then raised by 28% (the median by which the solid metals' calculated surface energies exceed their liquids' measured surface tensions), and were 0.76 J/m² too high on average, most of all on nitrides, SiC and diamond, and their differences were worse than predicting none (1.04 against 0.54 J/m²). The dipole is unchecked. Where two metals' barriers were calculated to differ by 0.65 eV or more, the measured difference was typically a third of that, so a ranking of metals is the calculation's, and may not hold in real contacts. The 25 electron barriers that were calculated at 0.6 eV or less, with 1.5 eV or more for holes, were 0.5 eV too low on average. About a fifth of the library was added after this comparison: most of its magnets, ordered alloys and semimetals, every crystal of over 24 atoms, and those with Pr, Nd or a noble gas. Eleven electron barriers with those metals, seven of them Cr's, were then 0.77 eV off, or 0.43 without Cr on BN, which was 2.2 eV too low. Three more were stopped unfinished.", "properties": {"electron barrier": {"bar": "missed, with an error in a change of substrate of 0.63 eV, against a bar of 0.40 and 1.31 for predicting no change", "least_change_taken_as_resolved": "0.65 eV"}, "hole barrier": {"bar": "missed, with an error in a change of substrate of 0.80 eV, against a bar of 0.40 and 1.71 for predicting no change", "least_change_taken_as_resolved": "0.8 eV"}}, "failed": {"a barrier's change between two metals on one substrate": "an error of 0.44 eV, against a bar of 0.40 and 0.38 for predicting no change", "work of separation": "an error in a change of 1.04 J/m², against a bar of 0.45 and 0.54 for predicting no change"}}, "known_limit": "Against measurements of liquid metals on crystals with a gap, this method's works of separation did worse than predicting no change. They are those of ideal, clean faces, and can be many times the measured ones, above all on diamond, SiC and nitrides. Where our DFT code holds a lanthanide's 4f shell in the core, it uses pslibrary's PAW files with an added f projector. That projector was set by agreement with VASP, so a repeat in VASP isn't wholly independent. Our DFT code often warns that a k-mesh, which is shifted off Γ, lacks the crystal's symmetry. For 107 bulk crystals with that warning, the HSE06 gaps were within 0.1 eV of VASP's. Its effect on the slabs is untested.", "warnings": ["The 4f electrons of Tb are held in the core, as for a trivalent atom, by pslibrary's PAW files with an added f projector that was set by agreement with VASP.", "Nothing tests how far the two crystals would react in time, or whether this interface could be grown. Other faces, endings or oxygen contents can give very different values."], "substrate": {"formula": "CaF2", "space_group": "Fm-3m", "lattice_lengths_A": [5.427, 5.427, 5.427], "face": "(110)", "cells_in_the_ending": 1, "outer_planes_before_relaxing": "CaF₂, CaF₂ at 1.9 Å", "on_the_relaxed_bare_face": "each element's outermost atom lies at a depth of 0.0 Å for F and 0.2 Å for Ca", "hse06_gap_eV": 9.49, "r2scan_rvv10_gap_without_spin_orbit_coupling_eV": 7.94, "spin_orbit_coupling_included": false, "bare_ionisation_energy_eV": 8.77, "bare_electron_affinity_eV": -0.72}, "film": {"formula": "TbHg", "space_group": "Pm-3m", "lattice_lengths_A": [3.695, 3.695, 3.695], "face": "(110)", "cells_in_the_ending": 1, "outer_planes_before_relaxing": "TbHg, TbHg at 2.6 Å", "on_the_relaxed_bare_face": "each element's outermost atom lies at a depth of 0.0 Å for Tb and 0.0 Å for Hg", "note": "The lattice lengths are the unstrained crystal's, and the bare levels the strained film's.", "bare_work_function_eV": 3.58}, "fit": "1 cell of TbHg(110) on 1 of CaF₂(110), with [001] along [1-10], in 20.8 Å² and 40 atoms; the film is strained by +3.9% and +3.9% in the plane and −3.1% along its normal", "values": {"electron_barrier_eV": 1.5, "hole_barrier_eV": 7.99, "work_of_separation_J_per_m2": 1.25, "shortest_distance_across_A": 2.43, "interface_dipole_eV": 2.79}, "standard_errors": {}, "definitions": {"electron_barrier_eV": "The substrate's conduction edge less the Fermi level.", "hole_barrier_eV": "The Fermi level less the substrate's valence edge.", "work_of_separation_J_per_m2": "The energy to part the interface into two relaxed slabs, with the film still strained.", "shortest_distance_across_A": "The shortest distance between an atom of the substrate and one of the film.", "interface_dipole_eV": "How far joining raises the film's levels against the substrate's, from where a common vacuum level puts them."}, "search": ["the learned potential PET-MAD, with D3's dispersion, relaxed 32 placings, and has a work of separation of 1.58 J/m² for this one", "CaF₂ ends, before relaxing and in one cell of its face, in CaF₂, CaF₂ at 1.9 Å", "TbHg ends, before relaxing and in one cell of its face, in TbHg, TbHg at 2.6 Å", "the potential has no spin, and was given Y in place of Tb"], "other_endings": [], "bonding": "shortest distance across 2.43 Å (Tb–F, the film's atom first); contacts within 1.17 times their covalent radii and 0.7 Å of both atoms' shortest: Tb–F 9.6 per nm² at 2.43 Å, Hg–Ca 4.8 per nm² at 2.90 Å", "structure": {"cell_A": [[3.837, 0.0, 0.0], [0.0, 5.427, 0.0], [0.0, 0.0, 43.2]], "symbols": "Ca F F Ca F F Ca F F Ca F F Ca F F Ca F F Ca F F Ca F F Ca F F Ca F F Tb Hg Tb Hg Tb Hg Tb Hg Tb Hg", "substrate_atoms": 30, "positions_from_the_learned_potential_A": [[1.92, 2.71, 6.79], [0.0, 4.0, 6.61], [0.0, 1.43, 6.61], [0.0, 5.43, 8.47], [1.92, 1.35, 8.57], [1.92, 4.08, 8.57], [1.92, 2.71, 10.49], [0.0, 4.07, 10.45], [0.0, 1.35, 10.45], [0.0, 0.0, 12.38], [1.92, 1.36, 12.38], [1.92, 4.07, 12.38], [1.92, 2.71, 14.3], [0.0, 4.07, 14.3], [0.0, 1.36, 14.3], [0.0, 0.0, 16.22], [1.92, 1.36, 16.22], [1.92, 4.07, 16.22], [1.92, 2.71, 18.14], [0.0, 4.07, 18.14], [0.0, 1.36, 18.14], [3.83, 0.0, 19.99], [1.91, 1.35, 20.12], [1.92, 4.07, 20.12], [1.92, 2.71, 21.96], [3.84, 4.06, 22.04], [3.84, 1.36, 22.04], [3.84, 5.43, 23.84], [1.92, 1.4, 24.06], [1.92, 4.02, 24.06], [1.9, 2.69, 36.52], [3.81, 5.41, 36.59], [1.9, 5.4, 34.07], [3.81, 2.69, 34.06], [1.9, 2.69, 31.53], [3.82, 5.41, 31.53], [1.9, 5.4, 29.08], [0.02, 2.7, 28.85], [1.91, 2.71, 26.06], [3.82, 0.0, 26.8]], "relaxed_positions_A": [[1.92, 2.71, 6.79], [0.0, 4.0, 6.61], [0.0, 1.43, 6.61], [0.0, 5.43, 8.47], [1.92, 1.35, 8.57], [1.92, 4.08, 8.57], [1.92, 2.71, 10.49], [0.0, 4.07, 10.45], [0.0, 1.35, 10.45], [0.0, 0.0, 12.38], [1.92, 1.36, 12.38], [1.92, 4.07, 12.38], [1.92, 2.71, 14.3], [0.0, 4.07, 14.3], [0.0, 1.36, 14.3], [0.0, 0.0, 16.22], [1.92, 1.36, 16.22], [1.92, 4.07, 16.22], [1.92, 2.71, 18.14], [0.0, 4.07, 18.14], [0.0, 1.36, 18.14], [3.84, -0.0, 20.04], [1.92, 1.36, 20.06], [1.92, 4.07, 20.06], [1.92, 2.71, 21.99], [3.84, 4.06, 21.96], [3.84, 1.36, 21.96], [3.84, 5.42, 23.83], [1.92, 1.41, 23.95], [1.92, 4.01, 23.95], [1.91, 2.7, 36.46], [3.83, 5.42, 36.54], [1.92, 5.41, 34.02], [3.83, 2.7, 34.01], [1.92, 2.7, 31.47], [3.83, 5.42, 31.47], [1.91, 5.42, 29.04], [0.0, 2.7, 28.78], [1.92, 2.71, 26.0], [3.83, -0.0, 26.73]], "largest_force_eV_per_A": 0.068}, "run_times": ["structure search with the learned potential PET-MAD and D3 (40 atoms): 89 s on 16 vCPUs (AMD EPYC).", "r²SCAN+rVV10 potentials and edges of a bulk crystal in our DFT code (3 atoms): 9 s on 16 vCPUs (Intel Xeon).", "HSE06 band edges of a bulk crystal in our DFT code (3 atoms): 5 s on 16 vCPUs (Intel Xeon).", "r²SCAN+rVV10 relaxation of a slab in our DFT code (40 atoms): 358 s on 16 vCPUs (Intel Xeon).", "r²SCAN+rVV10 single point of a slab in our DFT code, 3 runs (10 to 40 atoms): 13 to 123 s each on 16 vCPUs (AMD EPYC, Intel Xeon).", "r²SCAN+rVV10 relaxation of a slab in our DFT code, 2 runs (10 to 30 atoms): 21 to 23 s each on 16 vCPUs (AMD EPYC, Intel Xeon)."]}